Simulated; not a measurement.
{"material": "NiZn", "structure_type": "space group P4/mmm", "space_group": "P4/mmm (123)", "method": "Plane-wave PAW DFT in our DFT code, on a perfect, fully ordered crystal. r²SCAN, PBEsol and RPBE each relaxed it at 0 K within its space group, and searched its primitive cell for a lower electronic or magnetic state. Each keeps its own lattice. The main method is r²SCAN, whose lattice and moments any further method takes, with no such search. Spin–orbit coupling is left out unless it's named. The values are thermal means at 295 K over the interpolated bands' Fermi surface, of both spins. ρλ is the resistivity times the mean free path if every state has the same path, and at equal specularity and reflection a lower one usually means that walls and grain boundaries cost less. Its mean is that of the mean conductivity. The ballistic conductance is per area of the named plane. Sheets are counted in the double-zone scheme where the space group sticks bands together. VASP's values are at 0 K, by linear tetrahedra on its own bands. A separate HSE06 run did search for a lower state, and the doubts give its result. These values have no lab check of their own.", "conventional_cell_by_method": {"r²SCAN": {"a_A": 2.6906, "c_A": 3.1927}, "PBEsol": {"a_A": 2.6657, "c_A": 3.2287}, "RPBE": {"a_A": 2.7431, "c_A": 3.3174}}, "primitive_cell_in_r²SCAN": {"vectors_A": [[2.6906, 0.0, 0.0], [0.0, 2.6906, 0.0], [0.0, 0.0, 3.1927]], "fractional_sites": [["Ni", 0.0, 0.0, 0.0], ["Zn", 0.5, 0.5, 0.5]]}, "by_method": {"r²SCAN": {"rho_lambda_1e-16_ohm_m2": {"along a": 13.6, "along c": 6.29, "mean": 9.8}, "ballistic_conductance_1e15_S_m2": {"(001)": 1.05, "(100)": 0.683, "(110)": 0.593, "(101)": 0.782, "(111)": 0.732, "mean over all planes": 0.765}, "area_of_both_spins_per_A2": 31.2, "mean_speed_1e5_m_s": 8.37, "states_per_eV_and_atom": 0.272}, "PBEsol": {"rho_lambda_1e-16_ohm_m2": {"along a": 13.0, "along c": 6.27, "mean": 9.59}, "ballistic_conductance_1e15_S_m2": {"(001)": 1.07, "(100)": 0.707, "(110)": 0.614, "(101)": 0.791, "(111)": 0.744, "mean over all planes": 0.782}, "area_of_both_spins_per_A2": 31.9, "mean_speed_1e5_m_s": 8.04, "states_per_eV_and_atom": 0.286}, "RPBE": {"rho_lambda_1e-16_ohm_m2": {"along a": 13.8, "along c": 6.68, "mean": 10.2}, "ballistic_conductance_1e15_S_m2": {"(001)": 1.0, "(100)": 0.667, "(110)": 0.577, "(101)": 0.745, "(111)": 0.7, "mean over all planes": 0.736}, "area_of_both_spins_per_A2": 30.0, "mean_speed_1e5_m_s": 7.64, "states_per_eV_and_atom": 0.308}, "r²SCAN with spin–orbit coupling": {"rho_lambda_1e-16_ohm_m2": {"along a": 13.6, "along c": 6.32, "mean": 9.83}, "ballistic_conductance_1e15_S_m2": {"(001)": 1.05, "(100)": 0.681, "(110)": 0.591, "(101)": 0.779, "(111)": 0.73, "mean over all planes": 0.763}, "area_of_both_spins_per_A2": 31.1, "mean_speed_1e5_m_s": 8.33, "states_per_eV_and_atom": 0.273}, "LAK": {"rho_lambda_1e-16_ohm_m2": {"along a": 14.2, "along c": 6.23, "mean": 9.95}, "ballistic_conductance_1e15_S_m2": {"(001)": 1.05, "(100)": 0.66, "(110)": 0.575, "(101)": 0.776, "(111)": 0.721, "mean over all planes": 0.754}, "area_of_both_spins_per_A2": 30.7, "mean_speed_1e5_m_s": 8.34, "states_per_eV_and_atom": 0.269}, "TASK": {"rho_lambda_1e-16_ohm_m2": {"along a": 13.4, "along c": 6.3, "mean": 9.76}, "ballistic_conductance_1e15_S_m2": {"(001)": 1.05, "(100)": 0.688, "(110)": 0.596, "(101)": 0.785, "(111)": 0.735, "mean over all planes": 0.769}, "area_of_both_spins_per_A2": 31.3, "mean_speed_1e5_m_s": 8.82, "states_per_eV_and_atom": 0.26}, "HSE06": {"rho_lambda_1e-16_ohm_m2": {"along a": 13.9, "along c": 6.26, "mean": 9.88}, "ballistic_conductance_1e15_S_m2": {"(001)": 1.05, "(100)": 0.672, "(110)": 0.576, "(101)": 0.778, "(111)": 0.729, "mean over all planes": 0.759}, "area_of_both_spins_per_A2": 30.9, "mean_speed_1e5_m_s": 11.3, "states_per_eV_and_atom": 0.2}, "r²SCAN in VASP": {"rho_lambda_1e-16_ohm_m2": {"along a": 13.7, "along c": 6.3, "mean": 9.85}, "ballistic_conductance_1e15_S_m2": {"(001)": 1.05, "(100)": 0.679, "(110)": 0.587, "(101)": 0.775, "(111)": 0.727, "mean over all planes": 0.762}, "area_of_both_spins_per_A2": 31.0, "mean_speed_1e5_m_s": 8.35, "states_per_eV_and_atom": 0.271}}, "mean_rho_lambda": {"range_across_methods_as_percent_of_their_mean": 6.1, "over_copper's_in_the_same_functional": {"r²SCAN": 1.49, "PBEsol": 1.47, "RPBE": 1.47, "r²SCAN with spin–orbit coupling": 1.49, "LAK": 1.51, "TASK": 1.48, "HSE06": 1.5, "r²SCAN in VASP": 1.5}}, "sheets_in_r²SCAN_at_0_K_with_at_least_1_percent_of_the_area": [{"copies": 1, "form": "open", "percent_of_the_area": 52.0, "mean_speed_1e5_m_s": 7.98}, {"copies": 1, "form": "closed, around holes", "percent_of_the_area": 46.0, "mean_speed_1e5_m_s": 8.9}, {"copies": 1, "form": "closed, around electrons", "percent_of_the_area": 1.5, "mean_speed_1e5_m_s": 5.03}], "percent_of_the_projected_states_within_0.1_eV_of_the_Fermi_level_in_r²SCAN": {"Ni s": 13, "Ni p": 10, "Ni d": 55, "Zn s": 10, "Zn p": 10, "Zn d": 2}, "notes_on_the_results": {"doubts": ["In HSE06 the program warned of a possible lower state, with a gap or unpaired spins, though true metals can get that warning too. A search of the primitive cell found none."]}, "run_times": ["r²SCAN relaxation of the crystal, with a search for lower electronic states, in our DFT code (2 atoms): 28 s on 32 vCPUs (AMD EPYC).", "PBEsol relaxation of the crystal, with a search for lower electronic states, in our DFT code (2 atoms): 20 s on 32 vCPUs (AMD EPYC).", "RPBE relaxation of the crystal, with a search for lower electronic states, in our DFT code (2 atoms): 19 s on 32 vCPUs (AMD EPYC).", "r²SCAN Fermi surface, in our DFT code (2 atoms): 14 s on 16 vCPUs (AMD EPYC 9755).", "PBEsol Fermi surface, in our DFT code (2 atoms): 18 s on 16 vCPUs (Intel Xeon).", "RPBE Fermi surface, in our DFT code (2 atoms): 10 s on 16 vCPUs (Intel Xeon).", "r²SCAN with spin–orbit coupling Fermi surface, in our DFT code (2 atoms): 14 s on 16 vCPUs (Intel Xeon 6975P-C).", "LAK Fermi surface, in our DFT code (2 atoms): 17 s on 16 vCPUs (Intel Xeon).", "TASK Fermi surface, in our DFT code (2 atoms): 12 s on 16 vCPUs (AMD EPYC 9755).", "HSE06 Fermi surface, in our DFT code (2 atoms): 11 s on 16 vCPUs (Intel Xeon 6975P-C).", "HSE06 Fermi surface after a search for lower electronic states, in our DFT code (2 atoms): 154 s on 16 vCPUs (Intel Xeon)."]}